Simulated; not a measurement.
{"material": "P-3m1 TiS₂(0001) on I4/mmm Ba₂ZrS₄(001)", "family": "junctions of semiconductors and insulators", "design": {"substrate": "Ba2ZrS4", "film": "TiS2", "fit": 1}, "method": "One abrupt interface between two stoichiometric slabs in vacuum, at 0 K, with the film strained to the substrate. Indices are on the axes of each space group's standard setting. Each crystal was relaxed beforehand in r²SCAN+rVV10 in VASP. The learned potential PET-MAD ranked its faces and endings, and with D3 chose the arrangement, and but for magnetic metals and some other magnets set the film's thinning and inner displacements and each slab's far face, which DFT holds as they are. r²SCAN+rVV10 in our DFT code (PAW, 480 eV, dipole correction) relaxed up to 6 Å on each side of the interface, and the same atoms of each slab alone, for up to three pairs of endings. The values are those of the pair with the highest work of separation less the cost of its two cuts, which is the potential's less what the bare slabs gain in DFT. Band edges are those of the unstrained bulk crystals in HSE06, plus any spin–orbit shift from r²SCAN in VASP, lined up by the atoms' potentials in each slab's middle, and followed to the interface along any field there.", "check_against_measurements": {"summary": "The valence offsets were compared with published measurements on 103 pairs, whatever face was measured, and the conduction offsets on 40, many of them derived from measured gaps. They were 0.91 and 0.93 eV off (root mean square). Half of the valence offsets were within 0.38 eV, but 19 missed by over 1 eV, and the worst by 3.9 eV. Sorted afterwards, those with a face that is said to be made neutral by a partly filled plane, or with a warning of a field, did no better than predicting no change, and those with a gap of over 6 eV were about 1.2 eV off. The work and the dipole are unchecked. About a fifth of the library was added after this comparison: most of its magnets, ordered alloys and semimetals, every crystal of over 24 atoms, and those with Pr, Nd or a noble gas.", "properties": {"valence offset": {"bar": "missed, with a mean error in a change of 0.92 eV, against a bar of 0.35 and 1.76 for predicting no change", "least_change_taken_as_resolved": "0.95 eV"}, "conduction offset": {"bar": "missed, with a mean error in a change of 0.70 eV, against a bar of 0.35 and 1.42 for predicting no change", "least_change_taken_as_resolved": "0.95 eV"}}}, "known_limit": "Our DFT code often warns that a k-mesh, which is shifted off Γ, lacks the crystal's symmetry. For 107 bulk crystals with that warning, the HSE06 gaps were within 0.1 eV of VASP's. Its effect on the slabs is untested.", "warnings": ["Nothing tests how far the two crystals would react in time, or whether this interface could be grown. Other faces, endings or oxygen contents can give very different values."], "substrate": {"formula": "Ba2ZrS4", "space_group": "I4/mmm", "lattice_lengths_A": [4.958, 4.958, 15.764], "face": "(001)", "cells_in_the_ending": 1, "outer_planes_before_relaxing": "S, Ba at 0.3 Å, ZrS₂ at 2.6 Å", "on_the_relaxed_bare_face": "each element's outermost atom lies at a depth of 0.0 Å for S, 0.4 Å for Ba and 2.5 Å for Zr", "hse06_gap_eV": 1.36, "r2scan_rvv10_gap_without_spin_orbit_coupling_eV": 0.9, "spin_orbit_coupling_included": true, "bare_ionisation_energy_eV": 4.93, "bare_electron_affinity_eV": 3.56}, "film": {"formula": "TiS2", "space_group": "P-3m1", "lattice_lengths_A": [3.412, 3.412, 5.724], "face": "(0001)", "cells_in_the_ending": 1, "outer_planes_before_relaxing": "S, Ti at 1.4 Å, S at 2.8 Å", "on_the_relaxed_bare_face": "each element's outermost atom lies at a depth of 0.0 Å for S and 1.4 Å for Ti", "note": "The lattice lengths are the unstrained crystal's, and the bare levels the strained film's.", "hse06_gap_eV": 0.61, "r2scan_rvv10_gap_without_spin_orbit_coupling_eV": 0.12, "spin_orbit_coupling_included": false, "bare_ionisation_energy_eV": 6.31, "bare_electron_affinity_eV": 5.7}, "fit": "12 cells of TiS₂(0001) on 5 of Ba₂ZrS₄(001), with [11-20] along [1-10], in 122.9 Å² and 249 atoms; the film is strained by +2.8% and −1.1% in the plane and −0.4% along its normal", "values": {"valence_offset_eV": 0.1, "conduction_offset_eV": -0.64, "work_of_separation_J_per_m2": 0.43, "shortest_distance_across_A": 3.11, "interface_dipole_eV": 1.49, "alignment": "between types I and II, as the two valence edges are nearly level"}, "standard_errors": {}, "definitions": {"valence_offset_eV": "The film's valence edge less the substrate's.", "conduction_offset_eV": "The film's conduction edge less the substrate's.", "work_of_separation_J_per_m2": "The energy to part the interface into two relaxed slabs, with the film still strained.", "shortest_distance_across_A": "The shortest distance between an atom of the substrate and one of the film.", "interface_dipole_eV": "How far joining raises the film's levels against the substrate's, from where a common vacuum level puts them."}, "search": ["the learned potential PET-MAD, with D3's dispersion, relaxed 32 placings, and has a work of separation of 0.55 J/m² for this one", "Ba₂ZrS₄ ends, before relaxing and in one cell of its face, in S, Ba at 0.3 Å, ZrS₂ at 2.6 Å", "TiS₂ ends, before relaxing and in one cell of its face, in S, Ti at 1.4 Å, S at 2.8 Å"], "other_endings": [], "bonding": "shortest distance across 3.11 Å (S–S, the film's atom first); contacts within 1.17 times their covalent radii and 0.7 Å of both atoms' shortest: S–Ba 5.7 per nm² at 3.32–3.63 Å", "structure": {"cell_A": [[4.958, 4.958, 0.0], [-14.875, 9.917, 0.0], [0.0, 0.0, 57.6]], "symbols": "S Ba Zr S S Ba S S Ba Zr S S Ba S S Ba Zr S S Ba S S Ba Zr S S Ba S S Ba Zr S S Ba S S Ba Zr S S Ba S S Ba Zr S S Ba S S Ba Zr S S Ba S S Ba Zr S S Ba S S Ba Zr S S Ba S S Ba Zr S S Ba S S Ba Zr S S Ba S S Ba Zr S S Ba S S Ba Zr S S Ba S S Ba Zr S S Ba S S Ti S S Ti S S Ti S S Ti S S Ti S S Ti S S Ti S S Ti S S Ti S S Ti S S Ti S S Ti S S Ti S S Ti S S Ti S S Ti S S Ti S S Ti S S Ti S S Ti S S Ti S S Ti S S Ti S S Ti S S Ti S S Ti S S Ti S S Ti S S Ti S S Ti S S Ti S S Ti S S Ti S S Ti S S Ti S S Ti S S Ti S S Ti S S Ti S S Ti S S Ti S S Ti S S Ti S S Ti S S Ti S S Ti S S Ti S S Ti S", "substrate_atoms": 105, "positions_from_the_learned_potential_A": [[-9.92, 9.91, 6.98], [-7.43, 12.39, 7.41], [-9.91, 9.91, 9.51], [-12.4, 9.91, 9.55], [-9.91, 7.44, 9.55], [-7.44, 12.4, 11.79], [-9.92, 9.92, 12.13], [-7.44, 12.4, 14.85], [-9.92, 9.92, 15.2], [-7.44, 12.4, 17.43], [-9.92, 7.44, 17.43], [-12.4, 9.92, 17.43], [-9.92, 9.92, 19.67], [-7.44, 12.4, 20.01], [-9.92, 9.92, 22.73], [-7.44, 12.4, 23.08], [-9.92, 9.91, 25.37], [-7.43, 9.93, 25.34], [-9.92, 12.39, 25.24], [-7.45, 12.39, 27.64], [-9.92, 9.95, 27.85], [-4.96, 4.95, 6.98], [-2.47, 7.44, 7.41], [-4.96, 4.96, 9.51], [-2.48, 9.91, 9.55], [0.01, 7.44, 9.55], [-2.48, 7.44, 11.79], [-4.96, 4.96, 12.13], [-2.48, 7.44, 14.85], [-4.96, 4.96, 15.2], [-2.48, 7.44, 17.43], [-0.0, 7.44, 17.43], [-2.48, 9.92, 17.43], [-4.96, 4.96, 19.67], [-2.48, 7.44, 20.01], [-4.96, 4.96, 22.73], [-2.48, 7.44, 23.08], [-4.98, 4.95, 25.38], [-2.49, 4.95, 25.39], [-4.97, 7.43, 25.37], [-2.46, 7.5, 27.57], [-5.14, 4.85, 27.85], [-4.96, 9.91, 6.98], [-7.43, 7.44, 7.41], [-4.96, 9.91, 9.51], [-7.44, 9.91, 9.55], [-4.95, 7.44, 9.55], [-7.44, 7.44, 11.79], [-4.96, 9.92, 12.13], [-7.44, 7.44, 14.85], [-4.96, 9.92, 15.2], [-7.44, 7.44, 17.43], [-4.96, 7.44, 17.43], [-7.44, 9.92, 17.43], [-4.96, 9.92, 19.67], [-7.44, 7.44, 20.01], [-4.96, 9.92, 22.73], [-7.44, 7.44, 23.08], [-4.96, 9.91, 25.38], [-2.49, 9.91, 25.21], [-9.9, 7.44, 25.29], [-7.48, 7.4, 27.64], [-4.84, 10.0, 27.85], [4.95, 4.95, 6.98], [-12.39, 12.39, 7.41], [-14.87, 9.91, 9.51], [2.48, 4.96, 9.55], [-9.91, 12.39, 9.55], [-12.4, 12.4, 11.79], [-14.88, 9.92, 12.13], [-12.4, 12.4, 14.85], [-14.88, 9.92, 15.2], [-12.4, 12.4, 17.43], [-9.92, 12.4, 17.43], [2.48, 4.96, 17.43], [4.96, 4.96, 19.67], [-12.4, 12.4, 20.01], [-9.92, 14.88, 22.73], [-12.4, 12.4, 23.08], [-9.92, 14.86, 25.38], [-12.4, 9.9, 25.32], [0.02, 2.48, 25.43], [-12.31, 12.38, 27.59], [-9.96, 14.69, 27.85], [-0.01, 4.95, 6.98], [-2.47, 2.48, 7.41], [0.0, 4.96, 9.51], [-2.48, 4.96, 9.55], [0.01, 2.48, 9.55], [-2.48, 2.48, 11.79], [0.0, 4.96, 12.13], [-2.48, 2.48, 14.85], [0.0, 4.96, 15.2], [-2.48, 2.48, 17.43], [-0.0, 2.48, 17.43], [-2.48, 4.96, 17.43], [-0.0, 4.96, 19.67], [-2.48, 2.48, 20.01], [-0.0, 4.96, 22.73], [-2.48, 2.48, 23.08], [0.0, 4.96, 25.39], [2.48, 4.98, 25.26], [0.0, 7.44, 25.22], [-2.55, 2.45, 27.59], [0.1, 5.14, 27.86], [-6.08, 4.63, 50.62], [-3.05, 9.02, 49.23], [-1.66, 7.64, 47.83], [-6.04, 4.59, 44.93], [-3.0, 8.98, 43.54], [-1.62, 7.6, 42.14], [-6.04, 4.59, 39.23], [-3.0, 8.98, 37.84], [-1.62, 7.6, 36.44], [-6.03, 4.55, 33.52], [-2.99, 8.93, 32.11], [-1.56, 7.54, 30.74], [-3.6, 7.11, 50.62], [-5.53, 6.54, 49.23], [-4.14, 5.16, 47.83], [-3.56, 7.06, 44.93], [-5.48, 6.51, 43.54], [-4.1, 5.12, 42.14], [-3.56, 7.06, 39.23], [-5.48, 6.51, 37.84], [-4.1, 5.12, 36.44], [-3.53, 7.05, 33.55], [-5.4, 6.45, 32.17], [-4.03, 5.07, 30.77], [-2.78, 3.8, 50.62], [-4.7, 3.23, 49.23], [1.65, 6.82, 47.83], [-2.73, 3.76, 44.93], [-4.65, 3.2, 43.54], [1.69, 6.77, 42.14], [-2.73, 3.76, 39.23], [-4.65, 3.2, 37.84], [1.69, 6.77, 36.44], [-2.71, 3.71, 33.59], [-4.59, 3.19, 32.17], [1.73, 6.73, 30.77], [3.01, 5.46, 50.62], [1.09, 4.89, 49.23], [2.48, 3.51, 47.83], [3.05, 5.41, 44.93], [1.13, 4.85, 43.54], [2.52, 3.47, 42.14], [3.05, 5.41, 39.23], [1.13, 4.85, 37.84], [2.52, 3.47, 36.44], [3.08, 5.35, 33.56], [1.14, 4.8, 32.18], [2.54, 3.44, 30.75], [-0.3, 6.28, 50.62], [-2.22, 5.71, 49.23], [-0.83, 4.34, 47.83], [-0.25, 6.24, 44.93], [-2.17, 5.68, 43.54], [-0.79, 4.29, 42.14], [-0.25, 6.24, 39.23], [-2.17, 5.68, 37.84], [-0.79, 4.29, 36.44], [-0.22, 6.21, 33.56], [-2.12, 5.61, 32.2], [-0.76, 4.23, 30.79], [0.53, 2.98, 50.62], [-1.39, 2.41, 49.23], [-0.0, 1.03, 47.83], [0.57, 2.93, 44.93], [-1.35, 2.37, 43.54], [0.04, 0.99, 42.14], [0.57, 2.93, 39.23], [-1.35, 2.37, 37.84], [0.04, 0.99, 36.44], [0.63, 2.9, 33.58], [-1.28, 2.32, 32.22], [0.07, 0.96, 30.78], [-13.52, 9.59, 50.62], [-10.48, 13.98, 49.23], [-9.09, 12.6, 47.83], [-13.48, 9.54, 44.93], [-10.44, 13.94, 43.54], [-9.05, 12.56, 42.14], [-13.48, 9.54, 39.23], [-10.44, 13.94, 37.84], [-9.05, 12.56, 36.44], [-13.44, 9.48, 33.54], [-10.37, 13.93, 32.16], [-9.03, 12.52, 30.7], [-11.04, 12.07, 50.62], [-12.96, 11.5, 49.23], [-11.57, 10.12, 47.83], [-11.0, 12.02, 44.93], [-12.92, 11.46, 43.54], [-11.53, 10.08, 42.14], [-11.0, 12.02, 39.23], [-12.92, 11.46, 37.84], [-11.53, 10.08, 36.44], [-10.94, 11.98, 33.52], [-12.87, 11.4, 32.17], [-11.52, 10.05, 30.72], [-10.22, 8.76, 50.62], [-12.14, 8.19, 49.23], [-5.79, 11.77, 47.83], [-10.17, 8.72, 44.93], [-12.09, 8.16, 43.54], [-5.75, 11.73, 42.14], [-10.17, 8.72, 39.23], [-12.09, 8.16, 37.84], [-5.75, 11.73, 36.44], [-10.13, 8.68, 33.49], [-12.04, 8.11, 32.12], [-5.72, 11.69, 30.68], [-4.43, 10.41, 50.62], [-6.35, 9.85, 49.23], [-4.96, 8.47, 47.83], [-4.39, 10.37, 44.93], [-6.31, 9.81, 43.54], [-4.92, 8.43, 42.14], [-4.39, 10.37, 39.23], [-6.31, 9.81, 37.84], [-4.92, 8.43, 36.44], [-4.36, 10.34, 33.49], [-6.27, 9.75, 32.12], [-4.88, 8.36, 30.71], [-7.74, 11.24, 50.62], [-9.66, 10.67, 49.23], [-8.27, 9.29, 47.83], [-7.69, 11.2, 44.93], [-9.61, 10.64, 43.54], [-8.23, 9.25, 42.14], [-7.69, 11.2, 39.23], [-9.61, 10.64, 37.84], [-8.23, 9.25, 36.44], [-7.66, 11.15, 33.5], [-9.59, 10.59, 32.12], [-8.18, 9.21, 30.68], [-6.91, 7.94, 50.62], [-8.83, 7.37, 49.23], [-7.44, 5.99, 47.83], [-6.87, 7.89, 44.93], [-8.79, 7.33, 43.54], [-7.4, 5.95, 42.14], [-6.87, 7.89, 39.23], [-8.79, 7.33, 37.84], [-7.4, 5.95, 36.44], [-6.84, 7.85, 33.51], [-8.73, 7.29, 32.09], [-7.35, 5.89, 30.69]], "relaxed_positions_A": [[-9.92, 9.91, 6.98], [-7.43, 12.39, 7.41], [-9.91, 9.91, 9.51], [-12.4, 9.91, 9.55], [-9.91, 7.44, 9.55], [-7.44, 12.4, 11.79], [-9.92, 9.92, 12.13], [-7.44, 12.4, 14.85], [-9.92, 9.92, 15.2], [-7.44, 12.4, 17.43], [-9.92, 7.44, 17.43], [-12.4, 9.92, 17.43], [-9.92, 9.92, 19.67], [-7.44, 12.4, 20.01], [-9.92, 9.92, 22.73], [-7.44, 12.4, 23.08], [-9.91, 9.91, 25.33], [-7.43, 9.94, 25.34], [-9.93, 12.39, 25.29], [-7.44, 12.4, 27.63], [-9.91, 9.94, 27.86], [-4.96, 4.95, 6.98], [-2.47, 7.44, 7.41], [-4.96, 4.96, 9.51], [-2.48, 9.91, 9.55], [0.01, 7.44, 9.55], [-2.48, 7.44, 11.79], [-4.96, 4.96, 12.13], [-2.48, 7.44, 14.85], [-4.96, 4.96, 15.2], [-2.48, 7.44, 17.43], [0.0, 7.44, 17.43], [-2.48, 9.92, 17.43], [-4.96, 4.96, 19.67], [-2.48, 7.44, 20.01], [-4.96, 4.96, 22.73], [-2.48, 7.44, 23.08], [-4.96, 4.96, 25.33], [-2.48, 4.96, 25.36], [-4.98, 7.44, 25.35], [-2.46, 7.5, 27.57], [-5.07, 4.9, 27.86], [-4.96, 9.91, 6.98], [-7.43, 7.44, 7.41], [-4.96, 9.91, 9.51], [-7.44, 9.91, 9.55], [-4.95, 7.44, 9.55], [-7.44, 7.44, 11.79], [-4.96, 9.92, 12.13], [-7.44, 7.44, 14.85], [-4.96, 9.92, 15.2], [-7.44, 7.44, 17.43], [-4.96, 7.44, 17.43], [-7.44, 9.92, 17.43], [-4.96, 9.92, 19.67], [-7.44, 7.44, 20.01], [-4.96, 9.92, 22.73], [-7.44, 7.44, 23.08], [-4.96, 9.92, 25.34], [-2.48, 9.9, 25.28], [-9.9, 7.44, 25.32], [-7.47, 7.41, 27.63], [-4.89, 9.96, 27.86], [4.95, 4.95, 6.98], [-12.39, 12.39, 7.41], [-14.87, 9.91, 9.51], [2.48, 4.96, 9.55], [-9.91, 12.39, 9.55], [-12.4, 12.4, 11.79], [-14.88, 9.92, 12.13], [-12.4, 12.4, 14.85], [-14.88, 9.92, 15.2], [-12.4, 12.4, 17.43], [-9.92, 12.4, 17.43], [2.48, 4.96, 17.43], [4.96, 4.96, 19.67], [-12.4, 12.4, 20.01], [-9.92, 14.88, 22.73], [-12.4, 12.4, 23.08], [-9.91, 14.87, 25.33], [-12.4, 9.9, 25.33], [-0.0, 2.48, 25.38], [-12.34, 12.39, 27.57], [-9.94, 14.75, 27.87], [-0.01, 4.95, 6.98], [-2.47, 2.48, 7.41], [0.0, 4.96, 9.51], [-2.48, 4.96, 9.55], [0.01, 2.48, 9.55], [-2.48, 2.48, 11.79], [0.0, 4.96, 12.13], [-2.48, 2.48, 14.85], [0.0, 4.96, 15.2], [-2.48, 2.48, 17.43], [0.0, 2.48, 17.43], [-2.48, 4.96, 17.43], [0.0, 4.96, 19.67], [-2.48, 2.48, 20.01], [0.0, 4.96, 22.73], [-2.48, 2.48, 23.08], [-0.0, 4.96, 25.35], [2.48, 4.96, 25.31], [0.01, 7.44, 25.28], [-2.54, 2.45, 27.57], [0.07, 5.07, 27.87], [-6.08, 4.63, 50.66], [-3.05, 9.02, 49.26], [-1.66, 7.64, 47.87], [-6.04, 4.58, 44.96], [-3.0, 8.98, 43.57], [-1.62, 7.6, 42.17], [-6.04, 4.58, 39.26], [-3.0, 8.98, 37.87], [-1.62, 7.6, 36.47], [-6.03, 4.55, 33.54], [-2.98, 8.92, 32.16], [-1.56, 7.54, 30.76], [-3.6, 7.11, 50.66], [-5.53, 6.54, 49.26], [-4.14, 5.16, 47.87], [-3.56, 7.06, 44.96], [-5.48, 6.5, 43.57], [-4.1, 5.12, 42.17], [-3.56, 7.06, 39.26], [-5.48, 6.5, 37.87], [-4.1, 5.12, 36.47], [-3.53, 7.04, 33.56], [-5.42, 6.46, 32.16], [-4.04, 5.06, 30.79], [-2.78, 3.8, 50.66], [-4.7, 3.23, 49.26], [1.65, 6.81, 47.87], [-2.73, 3.76, 44.96], [-4.65, 3.2, 43.57], [1.69, 6.77, 42.17], [-2.73, 3.76, 39.26], [-4.65, 3.2, 37.87], [1.69, 6.77, 36.47], [-2.7, 3.7, 33.6], [-4.6, 3.18, 32.21], [1.73, 6.73, 30.78], [3.01, 5.45, 50.66], [1.09, 4.88, 49.26], [2.48, 3.51, 47.87], [3.05, 5.41, 44.96], [1.13, 4.85, 43.57], [2.52, 3.46, 42.17], [3.05, 5.41, 39.26], [1.13, 4.85, 37.87], [2.52, 3.46, 36.47], [3.08, 5.36, 33.57], [1.15, 4.8, 32.22], [2.55, 3.44, 30.76], [-0.3, 6.28, 50.66], [-2.22, 5.71, 49.26], [-0.83, 4.33, 47.87], [-0.26, 6.24, 44.96], [-2.18, 5.68, 43.57], [-0.79, 4.29, 42.17], [-0.26, 6.24, 39.26], [-2.18, 5.68, 37.87], [-0.79, 4.29, 36.47], [-0.22, 6.21, 33.57], [-2.14, 5.61, 32.18], [-0.75, 4.24, 30.8], [0.53, 2.97, 50.66], [-1.39, 2.4, 49.26], [-0.0, 1.03, 47.87], [0.57, 2.93, 44.96], [-1.35, 2.37, 43.57], [0.04, 0.98, 42.17], [0.57, 2.93, 39.26], [-1.35, 2.37, 37.87], [0.04, 0.98, 36.47], [0.63, 2.88, 33.58], [-1.29, 2.33, 32.19], [0.07, 0.95, 30.79], [-13.52, 9.59, 50.66], [-10.48, 13.97, 49.26], [-9.09, 12.6, 47.87], [-13.48, 9.54, 44.96], [-10.44, 13.94, 43.57], [-9.05, 12.55, 42.17], [-13.48, 9.54, 39.26], [-10.44, 13.94, 37.87], [-9.05, 12.55, 36.47], [-13.43, 9.48, 33.54], [-10.4, 13.92, 32.18], [-9.03, 12.52, 30.72], [-11.04, 12.06, 50.66], [-12.96, 11.49, 49.26], [-11.57, 10.12, 47.87], [-11.0, 12.02, 44.96], [-12.92, 11.46, 43.57], [-11.53, 10.08, 42.17], [-11.0, 12.02, 39.26], [-12.92, 11.46, 37.87], [-11.53, 10.08, 36.47], [-10.95, 11.98, 33.54], [-12.89, 11.4, 32.15], [-11.51, 10.04, 30.73], [-10.22, 8.76, 50.66], [-12.14, 8.19, 49.26], [-5.79, 11.77, 47.87], [-10.17, 8.71, 44.96], [-12.09, 8.16, 43.57], [-5.75, 11.73, 42.17], [-10.17, 8.71, 39.26], [-12.09, 8.16, 37.87], [-5.75, 11.73, 36.47], [-10.13, 8.67, 33.5], [-12.05, 8.11, 32.11], [-5.71, 11.68, 30.7], [-4.43, 10.41, 50.66], [-6.35, 9.84, 49.26], [-4.96, 8.46, 47.87], [-4.39, 10.37, 44.96], [-6.31, 9.81, 43.57], [-4.92, 8.42, 42.17], [-4.39, 10.37, 39.26], [-6.31, 9.81, 37.87], [-4.92, 8.42, 36.47], [-4.36, 10.34, 33.5], [-6.27, 9.75, 32.13], [-4.87, 8.36, 30.73], [-7.74, 11.24, 50.66], [-9.66, 10.67, 49.26], [-8.27, 9.29, 47.87], [-7.69, 11.19, 44.96], [-9.61, 10.63, 43.57], [-8.23, 9.25, 42.17], [-7.69, 11.19, 39.26], [-9.61, 10.63, 37.87], [-8.23, 9.25, 36.47], [-7.66, 11.15, 33.5], [-9.58, 10.6, 32.14], [-8.18, 9.2, 30.7], [-6.91, 7.93, 50.66], [-8.83, 7.36, 49.26], [-7.44, 5.99, 47.87], [-6.87, 7.89, 44.96], [-8.79, 7.33, 43.57], [-7.4, 5.94, 42.17], [-6.87, 7.89, 39.26], [-8.79, 7.33, 37.87], [-7.4, 5.94, 36.47], [-6.84, 7.85, 33.52], [-8.74, 7.29, 32.11], [-7.34, 5.88, 30.72]], "largest_force_eV_per_A": 0.017}, "run_times": ["structure search with the learned potential PET-MAD and D3 (249 atoms): 264 s on 16 vCPUs (AMD EPYC).", "r²SCAN+rVV10 potentials and edges of a bulk crystal in our DFT code, 2 runs (3 to 7 atoms): 7 to 9 s each on 16 vCPUs (AMD EPYC, Intel Xeon).", "HSE06 band edges of a bulk crystal in our DFT code, 2 runs (3 to 7 atoms): 10 to 12 s each on 16 vCPUs (AMD EPYC, Intel Xeon).", "r²SCAN+rVV10 relaxation of a slab in our DFT code, 3 runs (105 to 249 atoms): 46 to 1,676 s each on 16 vCPUs (AMD EPYC).", "r²SCAN+rVV10 single point of a slab in our DFT code (249 atoms): 338 s on 60 vCPUs (Intel Xeon).", "r²SCAN+rVV10 single point of a slab in our DFT code, 2 runs (105 to 144 atoms): 92 to 187 s each on 16 vCPUs (AMD EPYC, Intel Xeon)."]}